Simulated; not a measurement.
{"material": "P4₂/ncm AuI(001) on R-3m Sb₂Te₃(0001)", "family": "junctions of semiconductors and insulators", "design": {"substrate": "Sb2Te3", "film": "AuI", "fit": 1}, "method": "One abrupt interface between two stoichiometric slabs in vacuum, at 0 K, with the film strained to the substrate. Indices are on the axes of each space group's standard setting. Each crystal was relaxed beforehand in r²SCAN+rVV10 in VASP. The learned potential PET-MAD ranked its faces and endings, and with D3 chose the arrangement, and but for magnetic metals and some other magnets set the film's thinning and inner displacements and each slab's far face, which DFT holds as they are. r²SCAN+rVV10 in our DFT code (PAW, 480 eV, dipole correction) relaxed up to 6 Å on each side of the interface, and the same atoms of each slab alone, for up to three pairs of endings. The values are those of the pair with the highest work of separation less the cost of its two cuts, which is the potential's less what the bare slabs gain in DFT. Band edges are those of the unstrained bulk crystals in HSE06, plus any spin–orbit shift, lined up by the atoms' potentials in each slab's middle, and followed to the interface along any field there. The spin–orbit shifts of Sb₂Te₃ are HSE06's own, on that build. They're how far the whole zone's edges move, against the mean potential, when the coupling is turned on. The spin–orbit shifts of AuI are from r²SCAN in VASP.", "check_against_measurements": {"summary": "The valence offsets were compared with published measurements on 103 pairs, whatever face was measured, and the conduction offsets on 40, many of them derived from measured gaps. They were 0.91 and 0.93 eV off (root mean square). Half of the valence offsets were within 0.38 eV, but 19 missed by over 1 eV, and the worst by 3.9 eV. Sorted afterwards, those with a face that is said to be made neutral by a partly filled plane, or with a warning of a field, did no better than predicting no change, and those with a gap of over 6 eV were about 1.2 eV off. The work and the dipole are unchecked. About a fifth of the library was added after this comparison: most of its magnets, ordered alloys and semimetals, every crystal of over 24 atoms, and those with Pr, Nd or a noble gas.", "properties": {"valence offset": {"bar": "missed, with a mean error in a change of 0.92 eV, against a bar of 0.35 and 1.76 for predicting no change", "least_change_taken_as_resolved": "0.95 eV"}, "conduction offset": {"bar": "missed, with a mean error in a change of 0.70 eV, against a bar of 0.35 and 1.42 for predicting no change", "least_change_taken_as_resolved": "0.95 eV"}}}, "known_limit": "Our DFT code often warns that a k-mesh, which is shifted off Γ, lacks the crystal's symmetry. For 107 bulk crystals with that warning, the HSE06 gaps were within 0.1 eV of VASP's. Its effect on the slabs is untested.", "warnings": ["Nothing tests how far the two crystals would react in time, or whether this interface could be grown. Other faces, endings or oxygen contents can give very different values."], "caution": "Some of these results are doubtful; see the notes after them.", "substrate": {"formula": "Sb2Te3", "space_group": "R-3m", "lattice_lengths_A": [4.282, 4.282, 31.137], "face": "(0001)", "cells_in_the_ending": 1, "outer_planes_before_relaxing": "Te, Sb at 1.7 Å", "on_the_relaxed_bare_face": "each element's outermost atom lies at a depth of 0.0 Å for Te and 1.7 Å for Sb", "hse06_gap_eV": null, "r2scan_rvv10_gap_without_spin_orbit_coupling_eV": 0.32, "spin_orbit_coupling_included": true, "bare_ionisation_energy_eV": null, "bare_electron_affinity_eV": null}, "film": {"formula": "AuI", "space_group": "P4_2/ncm", "lattice_lengths_A": [4.278, 4.278, 13.999], "face": "(001)", "cells_in_the_ending": 1, "outer_planes_before_relaxing": "I, Au₂ at 2.1 Å", "on_the_relaxed_bare_face": "each element's outermost atom lies at a depth of 0.0 Å for I and 2.1 Å for Au", "note": "The lattice lengths are the unstrained crystal's, and the bare levels the strained film's.", "hse06_gap_eV": 2.08, "r2scan_rvv10_gap_without_spin_orbit_coupling_eV": 1.67, "spin_orbit_coupling_included": true, "bare_ionisation_energy_eV": 5.11, "bare_electron_affinity_eV": 3.03}, "fit": "5 cells of AuI(001) on 6 of Sb₂Te₃(0001), with [100] along [1-210], in 95.3 Å² and 150 atoms; the film is strained by +4.0% and +0.1% in the plane and −1.9% along its normal", "values": {"valence_offset_eV": null, "conduction_offset_eV": null, "work_of_separation_J_per_m2": 0.21, "shortest_distance_across_A": 3.75, "interface_dipole_eV": -0.07, "alignment": null}, "standard_errors": {}, "definitions": {"valence_offset_eV": "The film's valence edge less the substrate's.", "conduction_offset_eV": "The film's conduction edge less the substrate's.", "work_of_separation_J_per_m2": "The energy to part the interface into two relaxed slabs, with the film still strained.", "shortest_distance_across_A": "The shortest distance between an atom of the substrate and one of the film.", "interface_dipole_eV": "How far joining raises the film's levels against the substrate's, from where a common vacuum level puts them."}, "search": ["the learned potential PET-MAD, with D3's dispersion, relaxed 32 placings, and has a work of separation of 0.22 J/m² for this one", "Sb₂Te₃ ends, before relaxing and in one cell of its face, in Te, Sb at 1.7 Å", "AuI ends, before relaxing and in one cell of its face, in I, Au₂ at 2.1 Å"], "other_endings": [], "bonding": "shortest distance across 3.75 Å (I–Te, the film's atom first); contacts within 1.17 times their covalent radii and 0.7 Å of both atoms' shortest: none", "structure": {"cell_A": [[4.282, 0.0, 0.0], [0.0, 22.25, 0.0], [0.0, 0.0, 64.0]], "symbols": "Te Sb Te Sb Te Te Sb Te Sb Te Te Sb Te Sb Te Te Sb Te Sb Te Te Sb Te Sb Te Te Sb Te Sb Te Te Sb Te Sb Te Te Sb Te Sb Te Te Sb Te Sb Te Te Sb Te Sb Te Te Sb Te Sb Te Te Sb Te Sb Te Te Sb Te Sb Te Te Sb Te Sb Te Te Sb Te Sb Te Te Sb Te Sb Te Te Sb Te Sb Te Te Sb Te Sb Te I Au Au I I Au Au I I Au Au I I Au Au I I Au Au I I Au Au I I Au Au I I Au Au I I Au Au I I Au Au I I Au Au I I Au Au I I Au Au I I Au Au I I Au Au I", "substrate_atoms": 90, "positions_from_the_learned_potential_A": [[0.0, 0.0, 7.24], [2.15, 1.24, 8.93], [0.0, 2.47, 10.91], [2.14, 3.71, 12.87], [2.14, 1.24, 14.58], [0.0, 2.47, 17.6], [0.0, 0.0, 19.31], [2.14, 1.24, 21.28], [4.28, 2.47, 23.25], [2.14, 3.71, 24.95], [2.14, 1.24, 27.98], [0.0, 2.47, 29.68], [4.27, 0.01, 31.64], [2.13, 1.22, 33.64], [4.25, 2.44, 35.34], [2.15, 3.71, 7.24], [0.0, 4.95, 8.93], [2.14, 6.18, 10.91], [4.28, 7.42, 12.87], [4.28, 4.94, 14.58], [2.14, 6.18, 17.6], [2.14, 3.71, 19.31], [4.28, 4.94, 21.28], [2.14, 6.18, 23.25], [4.28, 7.42, 24.95], [0.0, 4.94, 27.98], [2.14, 6.18, 29.68], [2.14, 3.71, 31.67], [4.27, 4.94, 33.66], [2.15, 6.18, 35.36], [0.0, 7.42, 7.24], [2.15, 8.66, 8.93], [0.0, 9.89, 10.91], [2.14, 11.13, 12.87], [2.14, 8.65, 14.58], [0.0, 9.89, 17.6], [0.0, 7.42, 19.31], [2.14, 8.65, 21.28], [4.28, 9.89, 23.25], [2.14, 11.13, 24.95], [2.14, 8.65, 27.98], [0.0, 9.89, 29.68], [4.27, 7.41, 31.68], [2.13, 8.66, 33.65], [4.26, 9.93, 35.34], [2.15, 11.13, 7.24], [0.0, 12.36, 8.93], [2.14, 13.6, 10.91], [4.28, 14.83, 12.87], [4.28, 12.36, 14.58], [2.14, 13.6, 17.6], [2.14, 11.13, 19.31], [4.28, 12.36, 21.28], [2.14, 13.6, 23.25], [4.28, 14.83, 24.95], [0.0, 12.36, 27.98], [2.14, 13.6, 29.68], [2.15, 11.12, 31.66], [4.28, 12.37, 33.62], [2.16, 13.64, 35.31], [0.0, 14.83, 7.24], [2.15, 16.07, 8.93], [0.0, 17.31, 10.91], [2.14, 18.54, 12.87], [2.14, 16.07, 14.58], [0.0, 17.31, 17.6], [0.0, 14.83, 19.31], [2.14, 16.07, 21.28], [4.28, 17.31, 23.25], [2.14, 18.54, 24.95], [2.14, 16.07, 27.98], [0.0, 17.31, 29.68], [4.27, 14.83, 31.63], [2.13, 16.07, 33.59], [4.24, 17.3, 35.28], [2.15, 18.54, 7.24], [0.0, 19.78, 8.93], [2.14, 21.02, 10.91], [4.28, 22.25, 12.87], [4.28, 19.78, 14.58], [2.14, 21.01, 17.6], [2.14, 18.54, 19.31], [4.28, 19.78, 21.28], [2.14, 21.01, 23.25], [4.28, 22.25, 24.95], [0.0, 19.78, 27.98], [2.14, 21.01, 29.68], [2.15, 18.55, 31.63], [4.28, 19.78, 33.6], [2.17, 20.98, 35.31], [3.14, 19.51, 56.76], [4.2, 20.62, 54.62], [2.07, 18.41, 54.62], [0.99, 21.75, 52.5], [3.16, 19.5, 49.87], [2.09, 20.62, 47.76], [4.23, 18.39, 47.76], [1.01, 21.72, 45.65], [3.18, 19.52, 43.11], [4.0, 20.72, 40.93], [2.34, 18.3, 40.94], [0.64, 21.82, 38.73], [3.14, 15.06, 56.76], [4.2, 16.17, 54.62], [2.07, 13.96, 54.62], [0.99, 17.3, 52.5], [3.16, 15.05, 49.87], [2.09, 16.17, 47.76], [4.23, 13.94, 47.76], [1.01, 17.27, 45.65], [3.25, 15.01, 42.86], [0.21, 16.17, 40.86], [2.05, 13.8, 40.86], [1.41, 17.22, 38.75], [3.14, 10.61, 56.76], [4.2, 11.72, 54.62], [2.07, 9.51, 54.62], [0.99, 12.85, 52.5], [3.16, 10.6, 49.87], [2.09, 11.72, 47.76], [4.23, 9.49, 47.76], [1.01, 12.82, 45.65], [3.08, 10.55, 43.08], [4.14, 11.61, 40.92], [2.06, 9.43, 40.92], [0.86, 12.71, 38.76], [3.14, 6.16, 56.76], [4.2, 7.27, 54.62], [2.07, 5.06, 54.62], [0.99, 8.4, 52.5], [3.16, 6.15, 49.87], [2.09, 7.27, 47.76], [4.23, 5.04, 47.76], [1.01, 8.37, 45.65], [3.2, 6.17, 43.03], [0.01, 7.26, 40.9], [2.16, 5.09, 40.87], [1.08, 8.32, 38.74], [3.14, 1.71, 56.76], [4.2, 2.82, 54.62], [2.07, 0.61, 54.62], [0.99, 3.95, 52.5], [3.16, 1.7, 49.87], [2.09, 2.82, 47.76], [4.23, 0.59, 47.76], [1.01, 3.92, 45.65], [3.08, 1.75, 42.87], [4.25, 2.92, 40.83], [1.84, 0.59, 40.86], [1.14, 3.97, 38.71]], "relaxed_positions_A": [[0.0, 0.0, 7.24], [2.15, 1.24, 8.93], [0.0, 2.47, 10.91], [2.14, 3.71, 12.87], [2.14, 1.24, 14.58], [0.0, 2.47, 17.6], [0.0, 0.0, 19.31], [2.14, 1.24, 21.28], [4.28, 2.47, 23.25], [2.14, 3.71, 24.95], [2.14, 1.24, 27.98], [0.0, 2.47, 29.68], [4.28, 0.01, 31.66], [2.14, 1.22, 33.65], [4.26, 2.45, 35.36], [2.15, 3.71, 7.24], [0.0, 4.95, 8.93], [2.14, 6.18, 10.91], [4.28, 7.42, 12.87], [4.28, 4.94, 14.58], [2.14, 6.18, 17.6], [2.14, 3.71, 19.31], [4.28, 4.94, 21.28], [2.14, 6.18, 23.25], [4.28, 7.42, 24.95], [0.0, 4.94, 27.98], [2.14, 6.18, 29.68], [2.14, 3.72, 31.68], [4.28, 4.94, 33.68], [2.15, 6.19, 35.38], [0.0, 7.42, 7.24], [2.15, 8.66, 8.93], [0.0, 9.89, 10.91], [2.14, 11.13, 12.87], [2.14, 8.65, 14.58], [0.0, 9.89, 17.6], [0.0, 7.42, 19.31], [2.14, 8.65, 21.28], [4.28, 9.89, 23.25], [2.14, 11.13, 24.95], [2.14, 8.65, 27.98], [0.0, 9.89, 29.68], [4.28, 7.42, 31.69], [2.13, 8.65, 33.67], [4.26, 9.93, 35.36], [2.15, 11.13, 7.24], [0.0, 12.36, 8.93], [2.14, 13.6, 10.91], [4.28, 14.83, 12.87], [4.28, 12.36, 14.58], [2.14, 13.6, 17.6], [2.14, 11.13, 19.31], [4.28, 12.36, 21.28], [2.14, 13.6, 23.25], [4.28, 14.83, 24.95], [0.0, 12.36, 27.98], [2.14, 13.6, 29.68], [2.15, 11.12, 31.67], [4.29, 12.36, 33.64], [2.16, 13.64, 35.32], [0.0, 14.83, 7.24], [2.15, 16.07, 8.93], [0.0, 17.31, 10.91], [2.14, 18.54, 12.87], [2.14, 16.07, 14.58], [0.0, 17.31, 17.6], [0.0, 14.83, 19.31], [2.14, 16.07, 21.28], [4.28, 17.31, 23.25], [2.14, 18.54, 24.95], [2.14, 16.07, 27.98], [0.0, 17.31, 29.68], [4.27, 14.83, 31.64], [2.13, 16.07, 33.6], [4.24, 17.31, 35.29], [2.15, 18.54, 7.24], [0.0, 19.78, 8.93], [2.14, 21.02, 10.91], [4.28, 22.25, 12.87], [4.28, 19.78, 14.58], [2.14, 21.01, 17.6], [2.14, 18.54, 19.31], [4.28, 19.78, 21.28], [2.14, 21.01, 23.25], [4.28, 22.25, 24.95], [0.0, 19.78, 27.98], [2.14, 21.01, 29.68], [2.15, 18.55, 31.64], [4.28, 19.77, 33.61], [2.17, 20.99, 35.32], [3.15, 19.51, 56.75], [4.2, 20.62, 54.61], [2.08, 18.41, 54.61], [1.0, 21.74, 52.49], [3.16, 19.5, 49.86], [2.09, 20.61, 47.76], [4.23, 18.39, 47.75], [1.02, 21.72, 45.64], [3.18, 19.52, 43.1], [4.08, 20.67, 40.93], [2.27, 18.35, 40.95], [0.7, 21.78, 38.75], [3.15, 15.06, 56.75], [4.2, 16.17, 54.61], [2.08, 13.96, 54.61], [1.0, 17.29, 52.49], [3.16, 15.05, 49.86], [2.09, 16.16, 47.76], [4.23, 13.94, 47.75], [1.02, 17.27, 45.64], [3.23, 15.01, 42.85], [0.18, 16.2, 40.88], [2.03, 13.8, 40.86], [1.35, 17.25, 38.77], [3.15, 10.61, 56.75], [4.2, 11.72, 54.61], [2.08, 9.51, 54.61], [1.0, 12.84, 52.49], [3.16, 10.6, 49.86], [2.09, 11.71, 47.76], [4.23, 9.49, 47.75], [1.02, 12.82, 45.64], [3.09, 10.54, 43.06], [4.14, 11.61, 40.91], [2.06, 9.43, 40.92], [0.87, 12.71, 38.77], [3.15, 6.16, 56.75], [4.2, 7.27, 54.61], [2.08, 5.06, 54.61], [1.0, 8.39, 52.49], [3.16, 6.15, 49.86], [2.09, 7.26, 47.76], [4.23, 5.04, 47.75], [1.02, 8.37, 45.64], [3.2, 6.16, 43.02], [0.01, 7.26, 40.9], [2.16, 5.08, 40.87], [1.07, 8.33, 38.75], [3.15, 1.71, 56.75], [4.2, 2.82, 54.61], [2.08, 0.61, 54.61], [1.0, 3.94, 52.49], [3.16, 1.7, 49.86], [2.09, 2.81, 47.76], [4.23, 0.59, 47.75], [1.02, 3.92, 45.64], [3.09, 1.74, 42.87], [4.26, 2.91, 40.84], [1.87, 0.57, 40.87], [1.13, 3.98, 38.73]], "largest_force_eV_per_A": 0.024}, "notes_on_the_results": {"warnings": ["Over the whole zone, and with spin–orbit coupling, HSE06 leaves Sb₂Te₃ next to no gap, so it has no band edges to line up."], "why_null": "Values of hse06_gap_eV, bare_ionisation_energy_eV, bare_electron_affinity_eV, valence_offset_eV, conduction_offset_eV and alignment that aren't known to be sound are left out."}, "run_times": ["structure search with the learned potential PET-MAD and D3 (150 atoms): 151 s on 16 vCPUs (AMD EPYC).", "r²SCAN+rVV10 potentials and edges of a bulk crystal in our DFT code, 2 runs (5 to 8 atoms): 5 s each on 16 vCPUs (AMD EPYC).", "HSE06 band edges of a bulk crystal in our DFT code, 2 runs (5 to 8 atoms): 10 to 18 s each on 16 vCPUs (AMD EPYC).", "r²SCAN+rVV10 relaxation of a slab in our DFT code, 3 runs (60 to 150 atoms): 175 to 809 s each on 16 vCPUs (Intel Xeon).", "r²SCAN+rVV10 single point of a slab in our DFT code, 3 runs (60 to 150 atoms): 68 to 860 s each on 16 vCPUs (Intel Xeon).", "HSE06 band edges of Sb₂Te₃, at listed points and over the zone, in our DFT code (5 atoms): 10 s on 16 vCPUs (AMD EPYC).", "HSE06 band edges of Sb₂Te₃ over the zone, without and with spin–orbit coupling, each started from r²SCAN, in our DFT code (5 atoms): 398 s on 16 vCPUs (Intel Xeon).", "HSE06 band edges of AuI, at listed points and over the zone, in our DFT code (8 atoms): 14 s on 16 vCPUs (AMD EPYC)."]}